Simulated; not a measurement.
{"material": "P4/nmm Ba₂OTe(001) on C2/m In₂Si₂O₇(110)", "family": "junctions of semiconductors and insulators", "design": {"substrate": "In2Si2O7", "film": "Ba2OTe", "fit": 1}, "method": "One abrupt interface between two stoichiometric slabs in vacuum, at 0 K, with the film strained to the substrate. Indices are on the axes of each space group's standard setting. Each crystal was relaxed beforehand in r²SCAN+rVV10 in VASP. The learned potential PET-MAD ranked its faces and endings, and with D3 chose the arrangement, and but for magnetic metals and some other magnets set the film's thinning and inner displacements and each slab's far face, which DFT holds as they are. r²SCAN+rVV10 in our DFT code (PAW, 480 eV, dipole correction) relaxed up to 6 Å on each side of the interface, and the same atoms of each slab alone, for up to three pairs of endings. The values are those of the pair with the highest work of separation less the cost of its two cuts, which is the potential's less what the bare slabs gain in DFT. Band edges are those of the unstrained bulk crystals in HSE06, plus any spin–orbit shift from r²SCAN in VASP, lined up by the atoms' potentials in each slab's middle, and followed to the interface along any field there.", "check_against_measurements": {"summary": "The valence offsets were compared with published measurements on 103 pairs, whatever face was measured, and the conduction offsets on 40, many of them derived from measured gaps. They were 0.91 and 0.93 eV off (root mean square). Half of the valence offsets were within 0.38 eV, but 19 missed by over 1 eV, and the worst by 3.9 eV. Sorted afterwards, those with a face that is said to be made neutral by a partly filled plane, or with a warning of a field, did no better than predicting no change, and those with a gap of over 6 eV were about 1.2 eV off. The work and the dipole are unchecked. About a fifth of the library was added after this comparison: most of its magnets, ordered alloys and semimetals, every crystal of over 24 atoms, and those with Pr, Nd or a noble gas.", "properties": {"valence offset": {"bar": "missed, with a mean error in a change of 0.92 eV, against a bar of 0.35 and 1.76 for predicting no change", "least_change_taken_as_resolved": "0.95 eV"}, "conduction offset": {"bar": "missed, with a mean error in a change of 0.70 eV, against a bar of 0.35 and 1.42 for predicting no change", "least_change_taken_as_resolved": "0.95 eV"}}}, "warnings": ["Nothing tests how far the two crystals would react in time, or whether this interface could be grown. Other faces, endings or oxygen contents can give very different values."], "substrate": {"formula": "In2Si2O7", "space_group": "C2/m", "lattice_lengths_A": [6.643, 8.621, 4.704], "face": "(110)", "cells_in_the_ending": 1, "outer_planes_before_relaxing": "O₂, In at 0.4 Å, Si at 0.9 Å, O at 1.6 Å", "on_the_relaxed_bare_face": "each element's outermost atom lies at a depth of 0.0 Å for O, 0.7 Å for In and 0.9 Å for Si", "hse06_gap_eV": 4.78, "r2scan_rvv10_gap_without_spin_orbit_coupling_eV": 3.6, "spin_orbit_coupling_included": true, "bare_ionisation_energy_eV": 8.74, "bare_electron_affinity_eV": 3.97}, "film": {"formula": "Ba2OTe", "space_group": "P4/nmm", "lattice_lengths_A": [5.042, 5.042, 9.982], "face": "(001)", "cells_in_the_ending": 1, "outer_planes_before_relaxing": "Ba, Te at 0.4 Å, O at 2.4 Å", "on_the_relaxed_bare_face": "each element's outermost atom lies at a depth of 0.0 Å for Ba, 0.3 Å for Te and 2.4 Å for O", "note": "The lattice lengths are the unstrained crystal's, and the bare levels the strained film's.", "hse06_gap_eV": 2.42, "r2scan_rvv10_gap_without_spin_orbit_coupling_eV": 2.1, "spin_orbit_coupling_included": true, "bare_ionisation_energy_eV": 4.38, "bare_electron_affinity_eV": 1.97}, "fit": "4 cells of Ba₂OTe(001) on 4 of In₂Si₂O₇(110), with [010] along [1-14], in 101.5 Å² and 240 atoms; the film is strained by +3.5% and −3.6% in the plane and +0.2% along its normal", "values": {"valence_offset_eV": 2.91, "conduction_offset_eV": 0.55, "work_of_separation_J_per_m2": 0.6, "shortest_distance_across_A": 2.75, "interface_dipole_eV": -1.45, "alignment": "staggered (type II), with the lower conduction edge in In₂Si₂O₇ and the higher valence edge in Ba₂OTe"}, "standard_errors": {}, "definitions": {"valence_offset_eV": "The film's valence edge less the substrate's.", "conduction_offset_eV": "The film's conduction edge less the substrate's.", "work_of_separation_J_per_m2": "The energy to part the interface into two relaxed slabs, with the film still strained.", "shortest_distance_across_A": "The shortest distance between an atom of the substrate and one of the film.", "interface_dipole_eV": "How far joining raises the film's levels against the substrate's, from where a common vacuum level puts them."}, "search": ["the learned potential PET-MAD, with D3's dispersion, relaxed 32 placings, and has a work of separation of 0.58 J/m² for this one", "In₂Si₂O₇ ends, before relaxing and in one cell of its face, in O₂, In at 0.4 Å, Si at 0.9 Å, O at 1.6 Å", "Ba₂OTe ends, before relaxing and in one cell of its face, in Ba, Te at 0.4 Å, O at 2.4 Å"], "other_endings": [], "bonding": "shortest distance across 2.75 Å (Ba–O, the film's atom first); contacts within 1.17 times their covalent radii and 0.7 Å of both atoms' shortest: Ba–O 5.9 per nm² at 2.75–3.16 Å, Te–In 2.0 per nm² at 3.03–3.11 Å, Ba–In 2.0 per nm² at 3.41–3.56 Å, Ba–Si 1.0 per nm² at 3.42 Å", "structure": {"cell_A": [[8.674, 5.392, 0.0], [-1.469, 10.784, 0.0], [0.0, 0.0, 51.84]], "symbols": "O O In Si O O O Si In O O O O In Si O O O Si In O O O O In Si O O O Si In O O O O In Si O O O Si In O O O O In Si O O O Si In O O O O In Si O O O Si In O O O O In Si O O O Si In O O O O In Si O O O Si In O O O O In Si O O O Si In O O O O In Si O O O Si In O O O O In Si O O O Si In O O O O In Si O O O Si In O O O O In Si O O O Si In O O O O In Si O O O Si In O O O O In Si O O O Si In O O O O In Si O O O Si In O O Ba Te O Ba Ba O Te Ba Ba Te O Ba Ba O Te Ba Ba Te O Ba Ba O Te Ba Ba Te O Ba Ba O Te Ba Ba Te O Ba Ba O Te Ba Ba Te O Ba Ba O Te Ba Ba Te O Ba Ba O Te Ba Ba Te O Ba Ba O Te Ba", "substrate_atoms": 176, "positions_from_the_learned_potential_A": [[1.18, 11.16, 6.73], [8.26, 8.03, 6.51], [0.97, 4.0, 7.19], [1.92, 12.43, 7.44], [2.29, 2.64, 8.2], [2.88, 11.84, 8.63], [0.31, 4.26, 9.15], [-1.3, 10.86, 9.81], [1.77, 2.99, 10.26], [2.87, 4.82, 10.59], [1.07, 1.05, 10.77], [3.19, 2.23, 11.82], [0.6, 3.91, 11.82], [1.03, 11.06, 12.25], [4.11, 3.25, 12.7], [3.19, 4.39, 13.43], [0.15, 2.39, 13.84], [0.35, 11.19, 14.25], [0.89, 1.54, 14.99], [2.5, 4.51, 15.44], [2.94, 11.66, 15.86], [1.82, 2.55, 15.87], [3.92, 3.73, 17.0], [0.6, 10.8, 17.0], [1.77, 12.56, 17.43], [0.14, 4.75, 17.88], [-0.05, 0.49, 18.61], [0.88, 3.89, 19.02], [2.55, 1.9, 19.43], [1.63, 3.03, 20.17], [2.5, 11.4, 20.62], [0.43, 2.37, 21.04], [2.55, 4.05, 21.05], [-0.07, 5.29, 22.18], [1.42, 12.23, 22.3], [3.96, 3.32, 22.54], [0.15, 11.54, 23.04], [0.73, 1.97, 23.67], [0.67, 10.52, 24.2], [3.42, 3.63, 24.59], [2.31, 4.56, 25.41], [-0.04, 2.31, 25.52], [1.48, 3.45, 26.3], [2.49, 11.24, 25.94], [1.91, 5.77, 6.73], [7.52, 13.42, 6.51], [0.24, 9.39, 7.19], [2.65, 7.03, 7.44], [1.55, 8.03, 8.2], [3.62, 6.45, 8.63], [-0.42, 9.66, 9.15], [-0.56, 5.47, 9.81], [1.03, 8.38, 10.26], [2.14, 10.22, 10.59], [0.33, 6.44, 10.77], [2.45, 7.63, 11.82], [-0.14, 9.3, 11.82], [1.77, 5.67, 12.25], [3.37, 8.64, 12.7], [2.45, 9.78, 13.43], [-0.58, 7.79, 13.84], [1.08, 5.79, 14.25], [0.16, 6.93, 14.99], [1.77, 9.9, 15.44], [3.67, 6.27, 15.86], [1.08, 7.95, 15.87], [3.19, 9.12, 17.0], [1.33, 5.41, 17.0], [2.5, 7.17, 17.43], [-0.6, 10.14, 17.88], [-0.78, 5.88, 18.61], [0.15, 9.28, 19.02], [1.82, 7.29, 19.43], [0.89, 8.43, 20.17], [3.24, 6.01, 20.62], [-0.3, 7.77, 21.04], [1.82, 9.45, 21.05], [-0.76, 10.6, 22.09], [2.1, 6.85, 22.36], [3.25, 8.67, 22.63], [0.81, 6.27, 23.16], [-0.09, 7.45, 23.88], [1.32, 5.26, 24.34], [2.76, 8.89, 24.71], [1.7, 9.97, 25.34], [-0.84, 7.86, 25.92], [0.83, 9.1, 26.42], [3.09, 5.7, 26.28], [6.62, 5.77, 6.73], [3.55, 8.03, 6.51], [4.94, 9.39, 7.19], [7.36, 7.03, 7.44], [6.26, 8.03, 8.2], [8.32, 6.45, 8.63], [4.28, 9.66, 9.15], [4.14, 5.47, 9.81], [5.74, 8.38, 10.26], [6.84, 10.22, 10.59], [5.04, 6.44, 10.77], [7.16, 7.63, 11.82], [4.57, 9.3, 11.82], [6.47, 5.67, 12.25], [8.08, 8.64, 12.7], [7.16, 9.78, 13.43], [4.12, 7.79, 13.84], [5.79, 5.79, 14.25], [4.86, 6.93, 14.99], [6.47, 9.9, 15.44], [8.37, 6.27, 15.86], [5.79, 7.95, 15.87], [7.89, 9.12, 17.0], [6.04, 5.41, 17.0], [7.21, 7.17, 17.43], [4.11, 10.14, 17.88], [3.92, 5.88, 18.61], [4.85, 9.28, 19.02], [6.52, 7.29, 19.43], [5.6, 8.43, 20.17], [7.94, 6.01, 20.62], [4.4, 7.77, 21.04], [6.52, 9.45, 21.05], [3.91, 10.63, 22.12], [6.84, 6.86, 22.3], [7.95, 8.71, 22.51], [5.55, 6.25, 23.08], [4.71, 7.44, 23.81], [6.07, 5.32, 24.3], [7.42, 9.08, 24.55], [6.36, 10.11, 25.3], [4.17, 7.58, 25.88], [5.51, 9.18, 26.32], [7.75, 5.95, 26.25], [5.88, 11.16, 6.73], [2.82, 13.42, 6.51], [5.68, 4.0, 7.19], [6.62, 12.43, 7.44], [5.52, 13.43, 8.2], [7.59, 11.84, 8.63], [5.02, 4.26, 9.15], [3.41, 10.86, 9.81], [5.0, 13.77, 10.26], [7.58, 4.82, 10.59], [4.3, 11.83, 10.77], [6.42, 13.02, 11.82], [5.3, 3.91, 11.82], [5.74, 11.06, 12.25], [7.34, 14.04, 12.7], [6.42, 15.17, 13.43], [3.38, 13.18, 13.84], [5.05, 11.19, 14.25], [4.13, 12.32, 14.99], [7.21, 4.51, 15.44], [7.64, 11.66, 15.86], [5.05, 13.34, 15.87], [7.16, 14.52, 17.0], [5.3, 10.8, 17.0], [6.47, 12.56, 17.43], [4.84, 4.75, 17.88], [3.19, 11.28, 18.61], [5.59, 3.89, 19.02], [5.79, 12.68, 19.43], [4.86, 13.82, 20.17], [7.21, 11.4, 20.62], [3.67, 13.16, 21.04], [5.79, 14.84, 21.05], [4.66, 5.27, 22.14], [6.1, 12.27, 22.24], [7.22, 14.07, 22.62], [4.82, 11.65, 23.0], [4.0, 12.89, 23.67], [5.36, 10.71, 24.2], [6.6, 14.49, 24.73], [6.98, 4.69, 25.47], [3.26, 13.05, 25.58], [5.97, 3.75, 26.4], [7.08, 11.29, 26.14], [0.89, 4.66, 45.33], [5.96, 10.73, 45.01], [0.89, 4.66, 42.95], [7.39, 8.7, 42.09], [-0.57, 6.68, 42.01], [5.94, 10.72, 41.18], [0.89, 4.66, 39.08], [5.94, 10.72, 38.73], [0.89, 4.66, 35.4], [5.95, 10.72, 35.06], [0.89, 4.66, 32.96], [7.45, 8.7, 32.09], [-0.59, 6.66, 31.99], [5.94, 10.69, 31.21], [0.79, 4.62, 29.4], [5.96, 10.63, 28.64], [5.23, 7.36, 45.33], [1.62, 8.03, 45.01], [5.23, 7.36, 42.95], [3.05, 6.0, 42.09], [3.77, 9.37, 42.01], [1.61, 8.03, 41.18], [5.23, 7.35, 39.08], [1.6, 8.03, 38.73], [5.22, 7.35, 35.4], [1.61, 8.03, 35.06], [5.22, 7.35, 32.96], [3.0, 6.01, 32.11], [3.8, 9.38, 32.01], [1.61, 8.06, 31.23], [5.07, 7.32, 28.88], [1.65, 7.99, 28.76], [2.33, 11.4, 45.33], [0.18, 1.29, 45.01], [2.33, 11.4, 42.95], [0.15, 10.05, 42.09], [2.33, 2.63, 42.01], [0.17, 1.29, 41.18], [2.32, 11.4, 39.08], [0.17, 1.29, 38.73], [2.32, 11.4, 35.4], [0.18, 1.29, 35.06], [2.32, 11.4, 32.96], [0.19, 10.03, 32.14], [2.37, 2.64, 32.01], [0.13, 1.17, 31.16], [2.43, 11.5, 29.27], [0.37, 1.19, 28.76], [6.66, 14.1, 45.33], [4.52, 3.99, 45.01], [6.67, 14.1, 42.95], [4.49, 12.74, 42.09], [6.67, 5.33, 42.01], [4.51, 3.98, 41.18], [6.66, 14.09, 39.08], [4.5, 3.98, 38.73], [6.66, 14.09, 35.4], [4.51, 3.98, 35.06], [6.66, 14.09, 32.96], [4.46, 12.72, 32.04], [6.64, 5.32, 32.02], [4.53, 4.04, 31.16], [6.89, 13.93, 28.76], [4.29, 4.09, 28.66]], "relaxed_positions_A": [[1.18, 11.16, 6.73], [8.26, 8.03, 6.51], [0.97, 4.0, 7.19], [1.92, 12.43, 7.44], [2.29, 2.64, 8.2], [2.88, 11.84, 8.63], [0.31, 4.26, 9.15], [-1.3, 10.86, 9.81], [1.77, 2.99, 10.26], [2.87, 4.82, 10.59], [1.07, 1.05, 10.77], [3.19, 2.23, 11.82], [0.6, 3.91, 11.82], [1.03, 11.06, 12.25], [4.11, 3.25, 12.7], [3.19, 4.39, 13.43], [0.15, 2.39, 13.84], [0.35, 11.19, 14.25], [0.89, 1.54, 14.99], [2.5, 4.51, 15.44], [2.94, 11.66, 15.86], [1.82, 2.55, 15.87], [3.92, 3.73, 17.0], [0.6, 10.8, 17.0], [1.77, 12.56, 17.43], [0.14, 4.75, 17.88], [-0.05, 0.49, 18.61], [0.88, 3.89, 19.02], [2.55, 1.9, 19.43], [1.63, 3.03, 20.17], [2.5, 11.4, 20.62], [0.43, 2.37, 21.04], [2.55, 4.05, 21.05], [-0.05, 5.28, 22.15], [1.41, 12.24, 22.27], [3.98, 3.31, 22.56], [0.16, 11.53, 23.03], [0.73, 1.94, 23.69], [0.69, 10.46, 24.13], [3.48, 3.66, 24.58], [2.35, 4.58, 25.39], [0.03, 2.31, 25.57], [1.57, 3.46, 26.29], [2.42, 11.28, 25.92], [1.91, 5.77, 6.73], [7.52, 13.42, 6.51], [0.24, 9.39, 7.19], [2.65, 7.03, 7.44], [1.55, 8.03, 8.2], [3.62, 6.45, 8.63], [-0.42, 9.66, 9.15], [-0.56, 5.47, 9.81], [1.03, 8.38, 10.26], [2.14, 10.22, 10.59], [0.33, 6.44, 10.77], [2.45, 7.63, 11.82], [-0.14, 9.3, 11.82], [1.77, 5.67, 12.25], [3.37, 8.64, 12.7], [2.45, 9.78, 13.43], [-0.58, 7.79, 13.84], [1.08, 5.79, 14.25], [0.16, 6.93, 14.99], [1.77, 9.9, 15.44], [3.67, 6.27, 15.86], [1.08, 7.95, 15.87], [3.19, 9.12, 17.0], [1.33, 5.41, 17.0], [2.5, 7.17, 17.43], [-0.6, 10.14, 17.88], [-0.78, 5.88, 18.61], [0.15, 9.28, 19.02], [1.82, 7.29, 19.43], [0.89, 8.43, 20.17], [3.24, 6.01, 20.62], [-0.3, 7.77, 21.04], [1.82, 9.45, 21.05], [-0.76, 10.6, 22.06], [2.1, 6.86, 22.32], [3.26, 8.66, 22.65], [0.82, 6.25, 23.14], [-0.07, 7.42, 23.87], [1.36, 5.21, 24.28], [2.79, 8.9, 24.71], [1.69, 9.97, 25.33], [-0.83, 7.85, 25.95], [0.82, 9.11, 26.4], [3.09, 5.75, 26.24], [6.62, 5.77, 6.73], [3.55, 8.03, 6.51], [4.94, 9.39, 7.19], [7.36, 7.03, 7.44], [6.26, 8.03, 8.2], [8.32, 6.45, 8.63], [4.28, 9.66, 9.15], [4.14, 5.47, 9.81], [5.74, 8.38, 10.26], [6.84, 10.22, 10.59], [5.04, 6.44, 10.77], [7.16, 7.63, 11.82], [4.57, 9.3, 11.82], [6.47, 5.67, 12.25], [8.08, 8.64, 12.7], [7.16, 9.78, 13.43], [4.12, 7.79, 13.84], [5.79, 5.79, 14.25], [4.86, 6.93, 14.99], [6.47, 9.9, 15.44], [8.37, 6.27, 15.86], [5.79, 7.95, 15.87], [7.89, 9.12, 17.0], [6.04, 5.41, 17.0], [7.21, 7.17, 17.43], [4.11, 10.14, 17.88], [3.92, 5.88, 18.61], [4.85, 9.28, 19.02], [6.52, 7.29, 19.43], [5.6, 8.43, 20.17], [7.94, 6.01, 20.62], [4.4, 7.77, 21.04], [6.52, 9.45, 21.05], [3.93, 10.63, 22.08], [6.83, 6.88, 22.26], [7.96, 8.71, 22.55], [5.57, 6.24, 23.06], [4.72, 7.41, 23.81], [6.11, 5.28, 24.24], [7.45, 9.06, 24.57], [6.37, 10.09, 25.29], [4.2, 7.58, 25.88], [5.5, 9.19, 26.3], [7.77, 5.94, 26.21], [5.88, 11.16, 6.73], [2.82, 13.42, 6.51], [5.68, 4.0, 7.19], [6.62, 12.43, 7.44], [5.52, 13.43, 8.2], [7.59, 11.84, 8.63], [5.02, 4.26, 9.15], [3.41, 10.86, 9.81], [5.0, 13.77, 10.26], [7.58, 4.82, 10.59], [4.3, 11.83, 10.77], [6.42, 13.02, 11.82], [5.3, 3.91, 11.82], [5.74, 11.06, 12.25], [7.34, 14.04, 12.7], [6.42, 15.17, 13.43], [3.38, 13.18, 13.84], [5.05, 11.19, 14.25], [4.13, 12.32, 14.99], [7.21, 4.51, 15.44], [7.64, 11.66, 15.86], [5.05, 13.34, 15.87], [7.16, 14.52, 17.0], [5.3, 10.8, 17.0], [6.47, 12.56, 17.43], [4.84, 4.75, 17.88], [3.19, 11.28, 18.61], [5.59, 3.89, 19.02], [5.79, 12.68, 19.43], [4.86, 13.82, 20.17], [7.21, 11.4, 20.62], [3.67, 13.16, 21.04], [5.79, 14.84, 21.05], [4.67, 5.27, 22.1], [6.09, 12.29, 22.21], [7.24, 14.07, 22.65], [4.84, 11.63, 22.99], [4.0, 12.84, 23.68], [5.41, 10.63, 24.11], [6.62, 14.47, 24.71], [7.0, 4.69, 25.45], [3.29, 13.06, 25.6], [5.98, 3.78, 26.37], [7.06, 11.3, 26.1], [0.88, 4.63, 45.3], [5.94, 10.69, 44.98], [0.88, 4.63, 42.92], [7.37, 8.67, 42.06], [-0.59, 6.64, 41.98], [5.93, 10.69, 41.15], [0.87, 4.62, 39.05], [5.92, 10.69, 38.7], [0.87, 4.63, 35.37], [5.94, 10.69, 35.03], [0.87, 4.62, 32.93], [7.42, 8.67, 32.07], [-0.61, 6.63, 31.97], [5.92, 10.66, 31.17], [0.73, 4.57, 29.31], [5.93, 10.62, 28.63], [5.22, 7.33, 45.3], [1.61, 8.0, 44.98], [5.22, 7.32, 42.92], [3.04, 5.97, 42.06], [3.75, 9.34, 41.98], [1.59, 7.99, 41.15], [5.21, 7.32, 39.05], [1.59, 8.0, 38.7], [5.21, 7.32, 35.37], [1.6, 7.99, 35.03], [5.21, 7.32, 32.93], [2.99, 5.98, 32.11], [3.79, 9.35, 32.0], [1.61, 8.01, 31.18], [5.09, 7.28, 28.84], [1.66, 7.94, 28.74], [2.31, 11.37, 45.3], [0.17, 1.26, 44.98], [2.32, 11.37, 42.92], [0.13, 10.01, 42.06], [2.32, 2.6, 41.98], [0.16, 1.25, 41.15], [2.31, 11.36, 39.05], [0.15, 1.26, 38.7], [2.31, 11.37, 35.37], [0.16, 1.25, 35.03], [2.31, 11.36, 32.93], [0.18, 9.99, 32.13], [2.34, 2.61, 32.0], [0.12, 1.13, 31.12], [2.43, 11.45, 29.21], [0.36, 1.13, 28.76], [6.65, 14.07, 45.3], [4.51, 3.95, 44.98], [6.65, 14.06, 42.92], [4.47, 12.71, 42.06], [6.65, 5.3, 41.98], [4.5, 3.95, 41.15], [6.65, 14.06, 39.05], [4.49, 3.95, 38.7], [6.64, 14.06, 35.37], [4.5, 3.95, 35.03], [6.64, 14.06, 32.93], [4.45, 12.7, 32.03], [6.63, 5.29, 32.02], [4.5, 4.02, 31.1], [6.9, 13.9, 28.75], [4.23, 4.06, 28.65]], "largest_force_eV_per_A": 0.052}, "run_times": ["structure search with the learned potential PET-MAD and D3 (240 atoms): 681 s on 16 vCPUs (AMD EPYC).", "r²SCAN+rVV10 potentials and edges of a bulk crystal in our DFT code, 2 runs (8 to 11 atoms): 6 to 7 s each on 16 vCPUs (AMD EPYC).", "HSE06 band edges of a bulk crystal in our DFT code, 2 runs (8 to 11 atoms): 8 s each on 16 vCPUs (AMD EPYC).", "r²SCAN+rVV10 relaxation of a slab in our DFT code, 3 runs (64 to 240 atoms): 85 to 1,372 s each on 16 vCPUs (Intel Xeon).", "r²SCAN+rVV10 single point of a slab in our DFT code, 3 runs (64 to 240 atoms): 31 to 219 s each on 16 vCPUs (Intel Xeon)."]}